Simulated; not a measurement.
{"title": "Ordered monolayers of R–COOH (R = benzyl) on bare NiAl(110)", "method": "Plane-wave PAW DFT in VASP 6.6.1, at 0 K with no vibrations. rev-vdW-DF2 relaxed the structures, and r²SCAN+rVV10, optB88-vdW and BEEF-vdW are single points on those. The three vdW-DFs use VASP's recommended PAW datasets at 500 eV, and r²SCAN+rVV10 harder ones at 600 eV. The single points have real-space projectors, a dipole correction and on a metal a finer mesh of k-points than the relaxations. Smearing is Gaussian, of 0.15 eV on a metal and otherwise 0.03, and energies are extrapolated to none. At each density, rigid molecules with extended chains were packed from random starts, the learned potential PET-MAD-S with D3 relaxed and varied the best of those, and DFT relaxed the lowest few. The free molecule is the lowest of up to four conformers, with its chain extended. A further search started with a ring lying flat on the face, and kept only layers whose every molecule is bound to it.", "known_errors": "This kind of calculation missed our marks against measured monolayers, each of which was compared at its measured density, or else at the one with the lowest energy per molecule. For 33 layers the change of work function was off by 0.5 to 0.6 eV (69 to 87%, by the functional), mostly too negative, which is about as poor as guessing one value. Only 8 of those were measured from a clean face, and there rev-vdW-DF2 was off by 0.4 eV (56%). The tilts of 22 were off by 23° (109%), mostly too large. The thicknesses of 13 were off by 18%, and the densities of 18 by 19%, both mostly too small. The energies are unchecked. A second, harder search of 55 random layers found a packing over 0.1 eV lower for 3 of them, by up to 0.3 eV (16%). It moved their changes of work function, which depend strongly on the packing, by about 0.14 eV (12%) on average, and by up to 1.6 eV. Finer k-points moved 16 layers' energies by at most 0.02 eV (0.3% on average). The layer is a perfect crystal with at most three molecules in its cell, on a flat face. So small a cell can space the heads unevenly, which overstates a layer's crowding. A real layer has disordered chains, domains and pinholes, and may rebuild the face, as thiolates do on Cu, Ag and Au by binding adatoms. The search started from the stated form of the head, with acidic protons free to move, so another form may be lower. No barrier to forming the layer, or to its falling apart, was calculated. The energies leave out the entropy that a gas loses on binding, and any solvent, so they don't by themselves say which density forms. ", "face": {"name": "bare NiAl(110)", "made": "The slab was cut from the bulk crystal, with 4 atomic layers. The lowest 2 are held at the bulk's places. It keeps the lattice constants of r²SCAN+rVV10, and was relaxed again in each layer's own cell."}, "molecule": {"formula": "C₈H₈O₂", "smiles": "OC(=O)Cc1ccccc1", "R": "benzyl"}, "equation": "R–COOH → RCOO* + ½ H₂", "notation": "* marks what is on the face, and a negative energy is downhill from the clean face and the gas. A tilt is from the face's normal, and the thickness runs from the clean face's highest atom to each molecule's highest, both other than H, and is averaged over the cell's molecules. The change of work function is that of the vacuum level over the face, against that under the slab.", "layers": [{"molecules_per_nm²": 4.33, "area_per_molecule_Å²": 23.1, "molecules_in_the_cell": 2, "k_points": "6×6", "energy_of_the_equation_per_molecule_eV": {"rev-vdW-DF2": -1.88, "r²SCAN+rVV10": -1.92, "optB88-vdW": -2.2, "BEEF-vdW": -1.57}, "energy_per_area_in_rev-vdW-DF2_eV_per_nm²": -8.1, "change_of_work_function_eV": {"rev-vdW-DF2": -1.62, "r²SCAN+rVV10": -1.78, "optB88-vdW": -1.6, "BEEF-vdW": -1.54}, "work_function_of_the_clean_slab_eV": {"rev-vdW-DF2": 4.89, "r²SCAN+rVV10": 4.86, "optB88-vdW": 4.88, "BEEF-vdW": 4.89}, "tilt_of_each_tail_degrees": [47, 47], "thickness_Å": 7.4, "each_molecule's_bonds_to_the_face_Å": ["O–Al 1.90, O–Al 1.91", "O–Al 1.90, O–Al 1.91"], "packings_relaxed_with_the_potential": 80, "DFT's_other_packings_above_it_eV_per_molecule": [0.0, 0.08]}, {"molecules_per_nm²": 3.46, "area_per_molecule_Å²": 28.9, "molecules_in_the_cell": 2, "k_points": "4×8", "energy_of_the_equation_per_molecule_eV": {"rev-vdW-DF2": -1.95, "r²SCAN+rVV10": -1.97, "optB88-vdW": -2.25, "BEEF-vdW": -1.67}, "energy_per_area_in_rev-vdW-DF2_eV_per_nm²": -6.7, "change_of_work_function_eV": {"rev-vdW-DF2": -1.42, "r²SCAN+rVV10": -1.54, "optB88-vdW": -1.41, "BEEF-vdW": -1.35}, "work_function_of_the_clean_slab_eV": {"rev-vdW-DF2": 4.91, "r²SCAN+rVV10": 4.88, "optB88-vdW": 4.89, "BEEF-vdW": 4.91}, "tilt_of_each_tail_degrees": [61, 71], "thickness_Å": 6.6, "each_molecule's_bonds_to_the_face_Å": ["O–Al 1.88, O–Al 1.92", "O–Al 1.87, O–Al 1.93"], "packings_relaxed_with_the_potential": 80, "DFT's_other_packings_above_it_eV_per_molecule": [0.03, 0.04]}], "between_the_densities": {"molecules_per_nm²_with_the_lowest_energy_per_molecule": {"rev-vdW-DF2": 3.46, "r²SCAN+rVV10": 3.46, "optB88-vdW": 3.46, "BEEF-vdW": 3.46}, "one_density_is_within_0.05_eV_of_the_lowest_in_every_method": true, "energy_of_each_added_molecule_eV": {"from 3.46 to 4.33 per nm²": {"rev-vdW-DF2": -1.6, "r²SCAN+rVV10": -1.7, "optB88-vdW": -2.0, "BEEF-vdW": -1.2}}, "note": "An added molecule's energy is a small difference between two layers, which magnifies their errors several times."}, "structure_of_one_layer": {"molecules_per_nm²": 4.33, "cell_Å": [[-5.715, 4.041, 0.0], [-5.715, -4.041, 0.0], [0.0, 0.0, 36.0]], "atoms_Å": ["Ni -5.71 2.02 1.00 held", "Al -4.29 0.00 1.00 held", "Ni -5.71 0.00 3.02 held", "Al -4.29 2.02 3.02 held", "Ni -5.71 2.02 5.04", "Al -10.01 0.00 5.01", "Ni 0.01 -0.01 6.90", "Al -4.30 -2.03 7.36", "Ni -2.86 2.02 1.00 held", "Al -1.43 0.00 1.00 held", "Ni -2.86 0.00 3.02 held", "Al -7.14 -2.02 3.02 held", "Ni -2.86 2.02 5.10", "Al -7.14 -0.00 5.01", "Ni -8.58 0.00 6.85", "Al -7.12 2.01 7.34", "Ni -5.71 -2.02 1.00 held", "Al -10.00 0.00 1.00 held", "Ni 0.00 0.00 3.02 held", "Al -4.29 -2.02 3.02 held", "Ni -5.72 -2.02 5.05", "Al -4.29 -0.00 5.01", "Ni -5.71 -0.00 6.90", "Al -4.30 2.01 7.36", "Ni -2.86 -2.02 1.00 held", "Al -7.14 0.00 1.00 held", "Ni -8.57 0.00 3.02 held", "Al -7.14 2.02 3.02 held", "Ni -2.86 -2.02 5.09", "Al -1.42 -0.00 5.01", "Ni -2.87 -0.00 6.85", "Al -7.12 -2.03 7.33", "O -9.69 2.09 9.24", "C -8.56 2.24 9.82", "O -7.44 2.14 9.21", "C -8.56 2.68 11.26", "C -7.66 1.97 12.25", "C -6.41 1.44 11.92", "C -5.62 0.83 12.90", "C -6.06 0.76 14.23", "C -7.30 1.30 14.57", "C -8.09 1.90 13.58", "H -9.60 2.66 11.61", "H -8.26 3.75 11.23", "H -6.04 1.49 10.89", "H -4.65 0.41 12.63", "H -5.44 0.28 14.99", "H -7.66 1.25 15.60", "H -9.06 2.32 13.86", "O -9.69 -1.95 9.24", "C -8.55 -1.80 9.82", "O -7.43 -1.91 9.20", "C -8.55 -1.36 11.26", "C -7.65 -2.07 12.25", "C -6.40 -2.61 11.91", "C -5.62 -3.23 12.90", "C -6.06 -3.29 14.22", "C -7.29 -2.74 14.56", "C -8.08 -2.14 13.58", "H -9.59 -1.38 11.61", "H -8.24 -0.30 11.22", "H -6.03 -2.56 10.89", "H -4.65 -3.65 12.63", "H -5.44 -3.77 14.98", "H -7.65 -2.78 15.59", "H -9.05 -1.72 13.85"]}, "run_times": ["rev-vdW-DF2 relaxation of a molecule in VASP, with the learned potential PET-MAD-S choosing the steps, 2 runs (18 atoms): 328 to 359 s each on 32 vCPUs (AMD EPYC).", "single points of a molecule in VASP, in rev-vdW-DF2, optB88-vdW, BEEF-vdW (18 atoms): 261 s on 32 vCPUs (Intel Xeon).", "single points of a molecule in VASP, in r²SCAN+rVV10 (18 atoms): 386 s on 32 vCPUs (AMD EPYC).", "rev-vdW-DF2 relaxation of a molecule in VASP, with the learned potential PET-MAD-S choosing the steps (2 atoms): 160 s on 8 vCPUs (AMD EPYC).", "single points of a molecule in VASP, in rev-vdW-DF2, optB88-vdW, BEEF-vdW (2 atoms): 206 s on 8 vCPUs (AMD EPYC).", "single points of a molecule in VASP, in r²SCAN+rVV10 (2 atoms): 183 s on 8 vCPUs (AMD EPYC).", "search over packings with the learned potential PET-MAD-S and D3, 4 runs (66 to 74 atoms): 598 to 703 s each on 32 vCPUs (AMD EPYC).", "rev-vdW-DF2 relaxation in VASP, with the learned potential PET-MAD-S choosing the steps, 6 runs (66 to 74 atoms): 840 to 3,641 s each on 32 vCPUs (AMD EPYC, Intel Xeon).", "rev-vdW-DF2 relaxation in VASP, with the learned potential PET-MAD-S choosing the steps, 7 runs (32 to 40 atoms): 768 to 1,352 s each on 16 vCPUs (AMD EPYC, Intel Xeon).", "single points in VASP, in rev-vdW-DF2, optB88-vdW, BEEF-vdW, 5 runs (66 to 74 atoms): 1,857 to 3,572 s each on 32 vCPUs (AMD EPYC, Intel Xeon).", "single points in VASP, in rev-vdW-DF2, optB88-vdW, BEEF-vdW, 5 runs (32 to 40 atoms): 2,266 to 3,900 s each on 16 vCPUs (AMD EPYC).", "single points in VASP, in r²SCAN+rVV10, 4 runs (32 to 74 atoms): 4,828 to 6,453 s each on 32 vCPUs (AMD EPYC, Intel Xeon).", "single points in VASP, in rev-vdW-DF2, with spin, 2 runs (66 to 74 atoms): 748 to 941 s each on 32 vCPUs (AMD EPYC)."]}